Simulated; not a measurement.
{"reaction": "RhCl3 + SiH4 → Rh(SiH3)Cl2 + HCl", "what": "Silylation in the gas: the SiH3 of SiH4 takes the place of Cl on Rh, and that leaves with its H.", "about": "One reaction of two uncharged molecules in the gas. The first is a precursor for atomic layer or chemical vapour deposition, a fragment of one or the product of its earlier exchanges, and the other a co-reactant, etchant, by-product or radical that it may meet. Such reactions run where doses overlap, and are only analogues of those on a surface. The reaction was listed by rule, so the same pair may react faster in another way, and its molecules may never have been made. Each is taken as a monomer, though some, such as BH3 and many of Al's, dimerise. Formulas show which atoms are joined, and no multiple bonds.", "method": {"program": "PySCF 2.15.1, in Gaussian basis sets with density fitting. Elements beyond Kr have scalar-relativistic core potentials, and lighter ones no relativity.", "search": "The learned potential OrbMol-v2 searched each molecule's shapes, conformers and spins. It sought the path from random guesses with the bonds half made, and by drawing the free molecules together, and followed each saddle down on both sides. Isomers of one complex are taken to interconvert freely.", "structures": "The lowest few forms of each molecule and the lowest path's saddles were relaxed in ωB97X-D3(BJ), in def2-TZVP with def2-SVP on C and H. So were that path's intermediates, and the reactants' complex and the deepest one where the potential binds them by over 34 kJ/mol, in one whole spin. That functional also gave the harmonic vibrations (by finite differences), the dipoles, the Mayer bond orders and the Hirshfeld charges, whose free atoms are spherical, spin-restricted Hartree–Fock ones.", "energies": "Single points on those structures in def2-TZVPD, with no counterpoise correction. ωB97M-V is the main method, and each molecule has the spin that is lowest in it. Open shells are unrestricted, and so is a singlet saddle, pair's complex or molecule with a partly filled d shell, where ωB97X-D3(BJ) finds that lower. Those states were tested for stability only in that functional, from which the others start. The d⁰ molecules of Cr, Ru and Os were tested too, unless a doubt says otherwise, but are taken as open shells only where all four functionals prefer that by 8 kJ/mol or more, since exact exchange favours it. Other singlet molecules are restricted and untested. r²SCAN has no exact exchange, and usually puts barriers too low. Spin–orbit coupling is left out, but for the levels of free O, OH and halogen atoms, which are from separate first-order PBE0 runs in our DFT code.", "CCSD(T)": "On restricted Hartree–Fock orbitals with a frozen core, in def2-TZVPP, plus MP2's change on going to def2-QZVPP. It isn't extrapolated to a complete basis. Transition metals' outer s and p shells, and the d shells of Ga to Br and In to I, are correlated in these valence bases with no counterpoise correction, which overbinds their saddles and complexes (by up to 26 kJ/mol, or 39%, in a few tests in MP2).", "thermal_terms": "Ideal gases at 1 bar, of rigid rotors with unscaled harmonic vibrations, each in one conformer. The entropy of modes under about 100 cm⁻¹ is damped by Grimme's formula. All the methods share these terms."}, "known_errors": ["Against measurements on small molecules, ωB97M-V missed three of our five marks. Its reaction enthalpies are off by 7 kJ/mol on average (8%) in 27 cases with no transition metal, which passed, and by 20 (24%) in 14 with one, which missed. Its 16 rates of abstraction are off threefold on average, which passed. Its 12 other rates are off twentyfold, and their changes between like cases by 106%, which missed. The worst are its only two of transition metals: Ti(NMe2)4 with NH3 is ten million times too slow, for no known reason, and Fe(CO)4 with H2, which changes spin, 20,000 times too fast. Its 20 activation energies are off by 7 kJ/mol (42%), which missed. In that order CCSD(T), which lacks that Ti case, is off by 6%, 16%, elevenfold, eightfold and 21%. Four more cases have no calculated rate. Nearly all the rates are of silanes and germanes, and none is of Mo, W, Ru, Rh or Ir, nor of an exchange between centres, a silylation, an addition to an oxo or a transfer of O.", "In 47 random cases with a rate, most of them small, a separate search from other random starts gave one over ten times higher in 1 (2%), by 300,000 times, and over ten times lower in 2.", "DFT refines only the potential's lowest saddle for a stage, unless that fails. "], "molecules": {"RhCl3": {"spin": "singlet", "other_spins_over_it_kJ_mol": {"triplet": {"ωB97M-V": 8.6, "PW6B95-D3(BJ)": -3.1, "PBE0-D3(BJ)": -10.5, "r²SCAN-D4": -22.6}, "quintet": {"ωB97M-V": 30.4, "PW6B95-D3(BJ)": 22.2, "PBE0-D3(BJ)": 11.1, "r²SCAN-D4": -10.9}}, "reacting_bonds": ["Rh–Cl 2.16 Å, order 1.09"], "charges_e": ["Rh +0.47"], "dipole_D": 2.44, "symmetry_number": 3}, "SiH4": {"spin": "singlet", "reacting_bonds": ["H–Si 1.48 Å, order 0.96"], "dipole_D": 0.0, "symmetry_number": 12}, "Rh(SiH3)Cl2": {"spin": "triplet", "other_spins_over_it_kJ_mol": {"singlet": {"ωB97M-V": 14.3, "PW6B95-D3(BJ)": 16.1, "PBE0-D3(BJ)": 21.9, "r²SCAN-D4": 27.0}}, "reacting_bonds": ["Rh–Si 2.35 Å, order 0.92"], "charges_e": ["Rh +0.36"], "dipole_D": 0.92, "symmetry_number": 1}, "HCl": {"spin": "singlet", "reacting_bonds": ["H–Cl 1.28 Å, order 0.99"], "dipole_D": 1.26, "symmetry_number": 1}}, "reaction_enthalpy_at_298_K_kJ_mol": {"ωB97M-V": -96.9, "PW6B95-D3(BJ)": -91.0, "PBE0-D3(BJ)": -100.0, "r²SCAN-D4": -88.6, "CCSD(T)": -94.0, "range": "11.4 kJ/mol, 12% of their mean size", "signs": "agree"}, "of_which_zero_point_kJ_mol": -0.8, "reaction_entropy_at_298_K_J_mol_K": 22.6, "ωB97M-V_reaction_free_energy_at_1_bar_kJ_mol": {"100 °C": -105.2, "200 °C": -107.5, "300 °C": -109.9, "400 °C": -112.4}, "paths": [{"whole_spin": "singlet", "tries": 192, "path": "The lowest found, which DFT didn't confirm whole, so it has no rate. A lower one may exist.", "stages": [{"no_saddle_in_DFT": "The potential has one between the reactants' complex and an intermediate. DFT converged no saddle from it.", "electronic_energy_of_the_potentials_saddle_over_the_free_reactants_kJ_mol": {"ωB97M-V": -66.8, "PW6B95-D3(BJ)": -65.2, "PBE0-D3(BJ)": -76.1, "r²SCAN-D4": -81.5, "range": "16.3 kJ/mol, 23% of their mean size", "signs": "agree"}}, {"no_saddle_in_DFT": "The potential has one between an intermediate that of the reacting bonds has only the old Rh–Cl and the new Rh–Si and the products' complex. DFT converged one from it, but its descents didn't reach those minima.", "electronic_energy_of_the_potentials_saddle_over_the_free_reactants_kJ_mol": {"ωB97M-V": -87.9, "PW6B95-D3(BJ)": -87.9, "PBE0-D3(BJ)": -99.2, "r²SCAN-D4": -100.3, "range": "12.4 kJ/mol, 13% of their mean size", "signs": "agree"}}], "lowest_complexes_found": [{"what": "the products' complex", "enthalpy_over_the_free_reactants_at_298_K_kJ_mol": {"ωB97M-V": -151.5, "PW6B95-D3(BJ)": -141.8, "PBE0-D3(BJ)": -148.3, "r²SCAN-D4": -133.0, "range": "18.5 kJ/mol, 13% of their mean size", "signs": "agree"}, "entropy_at_298_K_J_mol_K": -127.3, "parting": ["Rh–Cl 2.43 Å, order 0.47", "H–Si 3.62 Å, order 0.00"], "forming": ["Rh–Si 2.27 Å, order 0.99", "H–Cl 1.30 Å, order 0.89"], "charge_on_the_first_reactants_atoms_e": -0.13}, {"what": "the reactants' complex", "enthalpy_over_the_free_reactants_at_298_K_kJ_mol": {"ωB97M-V": -74.7, "PW6B95-D3(BJ)": -70.3, "PBE0-D3(BJ)": -82.6, "r²SCAN-D4": -89.4, "range": "19.1 kJ/mol, 24% of their mean size", "signs": "agree"}, "entropy_at_298_K_J_mol_K": -141.6, "parting": ["Rh–Cl 2.22 Å, order 0.97", "H–Si 1.88 Å, order 0.29"], "forming": ["Rh–Si 2.21 Å, order 0.86", "H–Cl 2.52 Å, order 0.03"], "other_bonds_between_the_two": ["Rh–H 1.84 Å, order 0.29", "Rh–H 1.54 Å, order 0.64"], "charge_on_the_first_reactants_atoms_e": -0.38}]}, {"whole_spin": "triplet", "tries": 240, "path": "The lowest found, which DFT didn't confirm whole, so it has no rate. A lower one may exist.", "stages": [{"saddle_between": "an intermediate that of the reacting bonds has only the old Rh–Cl and the new Rh–Si and the products' complex, by descents in DFT", "imaginary_mode_cm-1": "474i", "enthalpy_over_the_free_reactants_at_298_K_kJ_mol": {"ωB97M-V": -37.9, "PW6B95-D3(BJ)": -43.2, "PBE0-D3(BJ)": -60.4, "r²SCAN-D4": -69.4, "CCSD(T)": -50.3, "range": "31.5 kJ/mol, 60% of their mean size", "signs": "agree"}, "of_which_zero_point_kJ_mol": 0.2, "entropy_at_298_K_J_mol_K": -120.6, "parting": ["Rh–Cl 2.30 Å, order 0.84", "H–Si 2.14 Å, order 0.10"], "forming": ["Rh–Si 2.40 Å, order 0.74", "H–Cl 1.84 Å, order 0.25"], "other_bonds_between_the_two": ["Rh–H 1.54 Å, order 0.62", "Cl–Si 2.91 Å, order 0.12"], "charge_on_the_first_reactants_atoms_e": -0.14, "spin_on_them": 2.04, "structure_Å": "Rh 0.00 0.00 0.00; Cl 0.96 1.94 -0.66; Cl -0.42 -0.43 2.23; Cl -0.50 -1.53 -1.59; Si 2.16 -0.72 -0.75; H 3.15 -0.02 0.10; H 0.95 -0.67 1.02; H 2.23 -2.17 -0.47; H 2.30 -0.39 -2.17"}]}], "doubts": ["Some of these results are doubtful; see the notes after them."], "notes_on_the_results": {"doubts": ["RhCl3 is lower as a triplet in PW6B95-D3(BJ) (3 kJ/mol) and PBE0-D3(BJ) (10 kJ/mol) and r²SCAN-D4 (23 kJ/mol), but every method's values are for the singlet.", "RhCl3 is lower as a quintet in r²SCAN-D4 (11 kJ/mol), but every method's values are for the singlet.", "CCSD(T) is unsure for Rh(SiH3)Cl2, whose T1 diagnostic is 0.051.", "In DFT the triplet path stops at an intermediate, and the rest of the way wasn't followed, so a higher saddle may have been missed."]}, "run_times": ["search over shapes, conformers and spins, with the learned potential OrbMol-v2, 4 runs (2 to 7 atoms): 10 to 36 s each on 4 vCPUs (AMD EPYC, Intel Xeon).", "ωB97X-D3(BJ) relaxations and vibrations, and single points in four functionals, in PySCF, 2 runs (4 to 7 atoms): 1,870 to 2,170 s each on 16 vCPUs (AMD EPYC).", "ωB97X-D3(BJ) relaxations and vibrations, and single points in four functionals, in PySCF, 2 runs (2 to 5 atoms): 8 to 24 s each on 4 vCPUs (AMD EPYC).", "search for a reaction's path, with the learned potential OrbMol-v2, 4 runs (9 atoms): 154 to 347 s each on 16 vCPUs (AMD EPYC, Intel Xeon).", "ωB97X-D3(BJ) saddle search and vibrations, and single points in four functionals, in PySCF, 3 runs (9 atoms): 1,602 to 3,897 s each on 8 vCPUs (AMD EPYC).", "ωB97X-D3(BJ) relaxation of a complex, its vibrations, and single points in four functionals, in PySCF, 2 runs (9 atoms): 416 to 493 s each on 8 vCPUs (AMD EPYC).", "ωB97X-D3(BJ) relaxation of a complex, in PySCF (9 atoms): 623 s on 8 vCPUs (AMD EPYC).", "CCSD(T) in a triple-zeta basis, and MP2 in that and a quadruple-zeta one, in PySCF, 2 runs (7 to 9 atoms): 1,295 to 4,682 s each on 16 vCPUs (AMD EPYC).", "CCSD(T) in a triple-zeta basis, and MP2 in that and a quadruple-zeta one, in PySCF (4 atoms): 411 s on 8 vCPUs (AMD EPYC).", "CCSD(T) in a triple-zeta basis, and MP2 in that and a quadruple-zeta one, in PySCF, 2 runs (2 to 5 atoms): 4 to 38 s each on 4 vCPUs (AMD EPYC)."]}